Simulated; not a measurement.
{"series": "The 180° wall on (10-10), the zigzag inversion boundary IDB*, in ZnO with about 17% of its Zn replaced, in arrangement 1", "what_changes": "the guests", "about": "These values are gathered from the members' own records, and the series may have further members that aren't given here. A pair of members is compared in the methods that have both. The methods disagree on it if two put it in opposite orders, each by more than any stated margin, and it's otherwise too close to tell if one is within that margin. Signs are counted likewise. A percentage is null where the mean size is within the margin. Agreement between methods doesn't show that they're right.", "quantities": [{"quantity": "the wall's energy, in mJ/m²", "methods_and_checks": ["Plane-wave PAW DFT at 0 K in the DFT code. The structures are r²SCAN+rVV10's, and the other methods are single points on those, scaled to their own lattices. No directly measured wall energy was found to check these against."], "members": [{"member": "Be", "r²SCAN+rVV10": 187.0, "r²SCAN": 169.0, "PBEsol": 166.0, "LDA": 194.0, "HSE06": 145.0}, {"member": "Ca", "r²SCAN+rVV10": 146.0, "r²SCAN": 134.0, "PBEsol": 130.0, "LDA": 150.0, "HSE06": 119.0}, {"member": "Cd", "r²SCAN+rVV10": 165.0, "r²SCAN": 149.0, "PBEsol": 144.0, "LDA": 167.0, "HSE06": 129.0}, {"member": "Mg", "r²SCAN+rVV10": 178.0, "r²SCAN": 162.0, "PBEsol": 158.0, "LDA": 181.0, "HSE06": 142.0}], "agreement": {"margin": 10.0, "all methods": {"on_each_member's_sign": {"agree": 4, "disagree": 0}, "on_each_pair's_order": {"agree": 4, "disagree": 0, "too_close_to_tell": 2}}, "r²SCAN against r²SCAN+rVV10": {"on_each_member's_sign": {"agree": 4, "disagree": 0}, "on_each_pair's_order": {"agree": 5, "disagree": 0, "too_close_to_tell": 1}, "mean_difference": -15.5, "mean_absolute_difference_as_percent_of_the_mean_size": 9.2, "mean_absolute_difference_in_changes_between_members_as_percent_of_their_mean_size": 13.2}, "PBEsol against r²SCAN+rVV10": {"on_each_member's_sign": {"agree": 4, "disagree": 0}, "on_each_pair's_order": {"agree": 5, "disagree": 0, "too_close_to_tell": 1}, "mean_difference": -19.5, "mean_absolute_difference_as_percent_of_the_mean_size": 11.5, "mean_absolute_difference_in_changes_between_members_as_percent_of_their_mean_size": 11.8}, "LDA against r²SCAN+rVV10": {"on_each_member's_sign": {"agree": 4, "disagree": 0}, "on_each_pair's_order": {"agree": 5, "disagree": 0, "too_close_to_tell": 1}, "mean_difference": 4.0, "mean_absolute_difference_as_percent_of_the_mean_size": 2.4, "mean_absolute_difference_in_changes_between_members_as_percent_of_their_mean_size": 11.8}, "HSE06 against r²SCAN+rVV10": {"on_each_member's_sign": {"agree": 4, "disagree": 0}, "on_each_pair's_order": {"agree": 4, "disagree": 0, "too_close_to_tell": 2}, "mean_difference": -35.2, "mean_absolute_difference_as_percent_of_the_mean_size": 20.9, "mean_absolute_difference_in_changes_between_members_as_percent_of_their_mean_size": 33.1}}}, {"quantity": "the mean barrier to one step of the wall, in mJ/m²", "methods_and_checks": ["Plane-wave PAW DFT at 0 K in the DFT code. The structures are r²SCAN+rVV10's, and the other methods are single points on those, scaled to their own lattices. These barriers are for a periodic cell, and none has been checked against a measurement. In AlN eight defects' effects on one changed by 100% of their mean size, on average, in a cell of twice the area. The wall was held flat, so that all the rows of atoms in one plane reverse together. A wall that moves row by row meets lower barriers."], "members": [{"member": "Be", "r²SCAN+rVV10": 283.0, "r²SCAN": 277.0, "PBEsol": 280.0, "LDA": 311.0, "HSE06": 271.0}, {"member": "Ca", "note": "Band 1 didn't fully converge, and the largest force at its top is 0.02 eV/Å.", "r²SCAN+rVV10": 207.0, "r²SCAN": 204.0, "PBEsol": 198.0, "LDA": 219.0, "HSE06": 203.0}, {"member": "Cd", "r²SCAN+rVV10": 237.0, "r²SCAN": 232.0, "PBEsol": 227.0, "LDA": 252.0, "HSE06": 233.0}, {"member": "Mg", "r²SCAN+rVV10": 232.0, "r²SCAN": 227.0, "PBEsol": 224.0, "LDA": 249.0, "HSE06": 224.0}], "agreement": {"margin": 10.0, "all methods": {"on_each_member's_sign": {"agree": 4, "disagree": 0}, "on_each_pair's_order": {"agree": 5, "disagree": 0, "too_close_to_tell": 1}}, "r²SCAN against r²SCAN+rVV10": {"on_each_member's_sign": {"agree": 4, "disagree": 0}, "on_each_pair's_order": {"agree": 5, "disagree": 0, "too_close_to_tell": 1}, "mean_difference": -4.75, "mean_absolute_difference_as_percent_of_the_mean_size": 2.0, "mean_absolute_difference_in_changes_between_members_as_percent_of_their_mean_size": 3.9}, "PBEsol against r²SCAN+rVV10": {"on_each_member's_sign": {"agree": 4, "disagree": 0}, "on_each_pair's_order": {"agree": 5, "disagree": 0, "too_close_to_tell": 1}, "mean_difference": -7.5, "mean_absolute_difference_as_percent_of_the_mean_size": 3.1, "mean_absolute_difference_in_changes_between_members_as_percent_of_their_mean_size": 9.4}, "LDA against r²SCAN+rVV10": {"on_each_member's_sign": {"agree": 4, "disagree": 0}, "on_each_pair's_order": {"agree": 5, "disagree": 0, "too_close_to_tell": 1}, "mean_difference": 18.0, "mean_absolute_difference_as_percent_of_the_mean_size": 7.5, "mean_absolute_difference_in_changes_between_members_as_percent_of_their_mean_size": 21.5}, "HSE06 against r²SCAN+rVV10": {"on_each_member's_sign": {"agree": 4, "disagree": 0}, "on_each_pair's_order": {"agree": 5, "disagree": 0, "too_close_to_tell": 1}, "mean_difference": -7.0, "mean_absolute_difference_as_percent_of_the_mean_size": 2.9, "mean_absolute_difference_in_changes_between_members_as_percent_of_their_mean_size": 12.0}}}]}